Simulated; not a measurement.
{"material": "amorphous Ge₂₄Se₇₆", "family": "chalcogenide glasses", "design": {"Ge": 24, "As": 0, "Sb": 0, "Si": 0, "Ga": 0, "chalcogens": {"Se": 100}}, "nominal_atomic_percent": {"Ge": 24, "Se": 76.0}, "method": "One small cell of this glass, which a learned potential quenched from the melt. r²SCAN-D3 in the DFT code relaxed the atoms without spin, in a cell whose volume the potential had set, and HSE06 was run on the result. A gap lies between a cell's highest filled and lowest empty levels at Γ. The gap without tail states leaves about four orbitals per hundred atoms out of each band. The formation energy is from the elements' crystals, with no correction. The quench is many orders of magnitude faster than any real melt's, and the glass has no hydrogen or pores, so a deposited film may be denser or lighter. This composition may crystallise or unmix when it is really melted. In tests r²SCAN-D3 lowered the potential's resting cells by 20 to 75 meV/atom, so the potential's structures are approximate.", "check_against_measurements": "None of these values has been checked against measurements.", "atoms_in_the_cell": {"Ge": 19, "Se": 61}, "shows_crystalline_order": false, "formation_energy_ev_per_atom": -0.126, "r2scan_gap_ev": 1.559, "r2scan_gap_without_tail_states_ev": 1.808, "hse06_gap_ev": 2.174, "hse06_gap_without_tail_states_ev": 2.441, "relaxation": {"converged": true, "steps": 24, "energy_change_ev": -1.777, "largest_force_left_ev_per_angstrom": 0.061}, "structure_from_the_learned_potential": {"cubic_cell_side_angstrom": 13.809, "positions_angstrom": {"Ge": [[1.979, 9.521, 4.464], [12.211, 12.274, 0.954], [4.952, 2.595, 6.875], [0.372, 7.853, 11.035], [8.63, 5.631, 2.452], [3.726, 9.523, 7.633], [6.609, 8.658, 3.028], [11.999, 9.525, 13.31], [7.201, 10.635, 0.275], [7.715, 3.377, 13.767], [12.223, 1.09, 2.603], [12.569, 7.101, 8.449], [9.673, 4.844, 8.335], [13.181, 7.911, 4.927], [3.009, 13.018, 12.866], [8.827, 10.143, 11.564], [9.668, 2.526, 10.944], [4.215, 13.052, 7.904], [3.887, 10.742, 1.686]], "Se": [[8.439, 9.199, 1.678], [0.903, 7.89, 3.095], [2.831, 7.57, 8.673], [7.271, 2.318, 7.391], [6.115, 2.641, 12.148], [11.799, 10.124, 1.813], [9.912, 2.618, 13.287], [13.399, 5.753, 10.241], [10.854, 7.861, 4.339], [11.515, 12.845, 5.375], [3.641, 0.739, 0.794], [2.232, 2.567, 0.282], [7.163, 6.605, 4.074], [1.08, 0.079, 11.746], [5.758, 12.175, 1.332], [0.188, 13.459, 1.959], [11.986, 1.31, 4.961], [3.682, 3.478, 8.713], [3.836, 8.475, 5.5], [12.448, 3.269, 1.676], [6.334, 12.011, 7.69], [3.911, 0.643, 6.006], [6.583, 9.464, 12.116], [8.88, 10.488, 5.224], [8.901, 11.955, 13.1], [8.665, 4.601, 10.437], [4.557, 8.458, 1.826], [4.894, 4.24, 5.17], [10.214, 7.152, 8.14], [2.78, 11.583, 3.625], [0.007, 8.005, 13.359], [10.869, 6.552, 2.403], [5.259, 5.008, 9.512], [2.743, 8.222, 10.908], [11.883, 2.465, 10.094], [10.221, 12.966, 9.698], [8.432, 0.576, 10.268], [1.884, 3.565, 3.301], [8.013, 4.43, 6.652], [13.442, 4.214, 3.569], [13.621, 6.185, 6.501], [2.585, 4.591, 5.301], [8.845, 3.347, 3.205], [7.735, 5.735, 0.248], [4.369, 0.579, 9.875], [9.247, 10.856, 9.33], [10.263, 8.337, 12.205], [5.879, 9.883, 8.577], [1.751, 2.324, 11.802], [9.175, 12.811, 5.469], [2.425, 11.48, 7.967], [6.589, 10.353, 4.728], [11.443, 3.282, 7.941], [12.516, 11.686, 12.469], [13.15, 9.224, 9.402], [7.062, 2.404, 2.029], [5.069, 4.718, 11.826], [0.114, 9.949, 5.885], [4.854, 12.634, 11.374], [10.433, 13.707, 1.607], [2.386, 10.875, 13.664]]}}, "structure_relaxed_by_dft": {"cubic_cell_side_angstrom": 13.809, "positions_angstrom": {"Ge": [[1.93, 9.323, 4.461], [12.275, 12.219, 1.054], [5.13, 2.768, 6.212], [0.474, 7.801, 11.067], [8.598, 5.75, 2.33], [3.703, 9.472, 7.68], [6.582, 8.804, 2.988], [12.042, 9.546, 13.322], [7.227, 10.75, 0.187], [7.46, 3.475, 13.738], [12.172, 1.045, 2.632], [12.741, 7.033, 8.506], [9.858, 4.764, 8.283], [13.203, 7.687, 4.923], [2.979, 13.21, 13.005], [8.859, 10.297, 11.574], [9.536, 2.529, 10.951], [4.157, 13.122, 7.923], [3.871, 10.696, 1.615]], "Se": [[8.429, 9.402, 1.69], [0.958, 7.585, 3.135], [3.073, 7.532, 8.882], [7.474, 2.343, 6.393], [5.644, 2.903, 12.328], [11.838, 10.042, 1.823], [9.548, 2.399, 13.282], [13.516, 5.682, 10.277], [10.876, 7.221, 4.566], [11.568, 12.59, 5.204], [3.826, 0.809, 0.986], [2.163, 2.504, 0.939], [7.166, 6.725, 3.98], [1.02, 0.432, 12.124], [5.691, 12.195, 1.283], [0.17, 13.368, 2.197], [11.709, 1.115, 4.98], [4.257, 4.406, 7.711], [3.617, 8.178, 5.666], [12.597, 3.261, 1.874], [6.271, 12.055, 7.793], [4.044, 0.637, 5.946], [6.617, 9.54, 12.048], [8.532, 10.159, 5.551], [8.844, 12.17, 13.008], [9.05, 4.798, 10.49], [4.586, 8.448, 1.676], [4.461, 3.611, 4.05], [10.411, 7.087, 7.989], [2.868, 11.357, 3.668], [0.008, 7.999, 13.372], [10.772, 6.748, 2.219], [6.178, 4.719, 9.085], [2.814, 8.171, 11.119], [11.839, 2.396, 10.318], [10.205, 13.198, 9.872], [8.31, 0.9, 9.743], [0.85, 2.862, 5.019], [8.387, 4.522, 6.398], [12.879, 4.059, 4.078], [0.125, 6.207, 6.645], [2.534, 4.529, 5.015], [8.939, 3.48, 2.986], [7.68, 5.844, 0.15], [4.058, 0.794, 9.778], [9.406, 11.089, 9.377], [10.259, 8.459, 12.23], [5.821, 9.911, 8.608], [1.893, 2.609, 12.45], [9.403, 12.241, 6.145], [2.42, 11.473, 7.778], [6.332, 10.412, 4.726], [11.502, 3.034, 8.083], [12.603, 11.714, 12.534], [13.287, 9.173, 9.396], [6.979, 2.567, 2.085], [5.238, 4.934, 11.206], [13.763, 9.893, 5.665], [4.788, 13.09, 11.412], [10.474, 13.682, 1.508], [2.315, 10.997, 13.667]]}}, "run_times": ["a learned potential's quench at 0.5 K/ps in LAMMPS, 4 melts to a run, 4 runs (400 atoms): 5,751 to 5,779 s each on 4 vCPUs (AMD EPYC).", "a learned potential's quench of 6 small cells in LAMMPS (79 atoms): 156 s on 4 vCPUs (Intel Xeon).", "r²SCAN-D3 relaxation, 6 runs (79 to 80 atoms): 109 to 362 s each on 16 vCPUs (AMD EPYC, Intel Xeon).", "r²SCAN-D3 single point, 6 runs (79 to 80 atoms): 12 to 24 s each on 16 vCPUs (AMD EPYC, Intel Xeon).", "HSE06 single point, 6 runs (79 to 80 atoms): 32 to 70 s each on 16 vCPUs (AMD EPYC, Intel Xeon)."]}